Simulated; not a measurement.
{"material": "P-3m1 Ta₂C(01-11) on Fm-3m K₂Te(111)", "family": "metals on semiconductors and insulators", "design": {"substrate": "K2Te", "film": "Ta2C", "fit": 1}, "method": "One abrupt interface between two stoichiometric slabs in vacuum, at 0 K, with the film strained to the substrate. Indices are on the axes of each space group's standard setting. Each crystal was relaxed beforehand in r²SCAN+rVV10 in VASP. The learned potential PET-MAD ranked its faces and endings, and with D3 chose the arrangement, and but for magnetic metals and some other magnets set the film's thinning and inner displacements and each slab's far face, which DFT holds as they are. r²SCAN+rVV10 in our DFT code (PAW, 480 eV, dipole correction) relaxed up to 6 Å on each side of the interface, and the same atoms of each slab alone, for up to three pairs of endings. The values are those of the pair with the highest work of separation less the cost of its two cuts, which is the potential's less what the bare slabs gain in DFT. Band edges are those of the unstrained bulk crystals in HSE06, plus any spin–orbit shift from r²SCAN in VASP, lined up by the atoms' potentials in each slab's middle, and followed to the interface along any field there.", "check_against_measurements": {"summary": "The barriers were compared with published measurements on 249 pairs, whatever face was measured and with a pair's two barriers related by its measured gap, and were 0.45 eV off for electrons and 0.53 for holes (root mean square), with the largest misses on wide gaps. Their differences between two substrates under one metal beat predicting none, though for electrons only narrowly without the gaps of over 5 eV, but those between two metals on one substrate didn't: they were 0.44 eV off against 0.38, though 70% of those measured at 0.2 eV or more had the right sign. The works were compared with those of 62 pairs, mostly from liquid drops on ceramics or glass and then raised by 28% (the median by which the solid metals' calculated surface energies exceed their liquids' measured surface tensions), and were 0.76 J/m² too high on average, most of all on nitrides, SiC and diamond, and their differences were worse than predicting none (1.04 against 0.54 J/m²). The dipole is unchecked. Where two metals' barriers were calculated to differ by 0.65 eV or more, the measured difference was typically a third of that, so a ranking of metals is the calculation's, and may not hold in real contacts. The 25 electron barriers that were calculated at 0.6 eV or less, with 1.5 eV or more for holes, were 0.5 eV too low on average. About a fifth of the library was added after this comparison: most of its magnets, ordered alloys and semimetals, every crystal of over 24 atoms, and those with Pr, Nd or a noble gas. Eleven electron barriers with those metals, seven of them Cr's, were then 0.77 eV off, or 0.43 without Cr on BN, which was 2.2 eV too low. Three more were stopped unfinished.", "properties": {"electron barrier": {"bar": "missed, with an error in a change of substrate of 0.63 eV, against a bar of 0.40 and 1.31 for predicting no change", "least_change_taken_as_resolved": "0.65 eV"}, "hole barrier": {"bar": "missed, with an error in a change of substrate of 0.80 eV, against a bar of 0.40 and 1.71 for predicting no change", "least_change_taken_as_resolved": "0.8 eV"}}, "failed": {"a barrier's change between two metals on one substrate": "an error of 0.44 eV, against a bar of 0.40 and 0.38 for predicting no change", "work of separation": "an error in a change of 1.04 J/m², against a bar of 0.45 and 0.54 for predicting no change"}}, "known_limit": "Against measurements of liquid metals on crystals with a gap, this method's works of separation did worse than predicting no change. They are those of ideal, clean faces, and can be many times the measured ones, above all on diamond, SiC and nitrides. Our DFT code often warns that a k-mesh, which is shifted off Γ, lacks the crystal's symmetry. For 107 bulk crystals with that warning, the HSE06 gaps were within 0.1 eV of VASP's. Its effect on the slabs is untested.", "warnings": ["Nothing tests how far the two crystals would react in time, or whether this interface could be grown. Other faces, endings or oxygen contents can give very different values."], "caution": "Some of these results are doubtful; see the notes after them.", "substrate": {"formula": "K2Te", "space_group": "Fm-3m", "lattice_lengths_A": [8.131, 8.131, 8.131], "face": "(111)", "cells_in_the_ending": 1, "outer_planes_before_relaxing": "K, Te at 1.2 Å, K at 2.3 Å", "on_the_relaxed_bare_face": "each element's outermost atom lies at a depth of 0.0 Å for K and 1.1 Å for Te", "hse06_gap_eV": 2.78, "r2scan_rvv10_gap_without_spin_orbit_coupling_eV": 2.53, "spin_orbit_coupling_included": true, "bare_ionisation_energy_eV": 3.87, "bare_electron_affinity_eV": 1.09}, "film": {"formula": "Ta2C", "space_group": "P-3m1", "lattice_lengths_A": [3.103, 3.103, 4.935], "face": "(01-11)", "cells_in_the_ending": 1, "outer_planes_before_relaxing": "TaC, Ta at 0.4 Å, TaC at 2.5 Å, Ta at 2.7 Å", "on_the_relaxed_bare_face": "each element's outermost atom lies at a depth of 0.0 Å for C and 0.1 Å for Ta", "note": "The lattice lengths are the unstrained crystal's, and the bare levels the strained film's.", "bare_work_function_eV": 4.48}, "fit": "5 cells of Ta₂C(01-11) on 3 of K₂Te(111), with [1-213] along [10-1], in 85.9 Å² and 111 atoms; the film is strained by +3.4% and −4.7% in the plane and +0.1% along its normal", "values": {"electron_barrier_eV": 0.28, "hole_barrier_eV": 2.51, "work_of_separation_J_per_m2": 0.51, "shortest_distance_across_A": 2.97, "interface_dipole_eV": 3.12}, "standard_errors": {}, "definitions": {"electron_barrier_eV": "The substrate's conduction edge less the Fermi level.", "hole_barrier_eV": "The Fermi level less the substrate's valence edge.", "work_of_separation_J_per_m2": "The energy to part the interface into two relaxed slabs, with the film still strained.", "shortest_distance_across_A": "The shortest distance between an atom of the substrate and one of the film.", "interface_dipole_eV": "How far joining raises the film's levels against the substrate's, from where a common vacuum level puts them."}, "search": ["the learned potential PET-MAD, with D3's dispersion, relaxed 32 placings, and has a work of separation of 0.65 J/m² for this one", "K₂Te ends, before relaxing and in one cell of its face, in K, Te at 1.2 Å, K at 2.3 Å", "Ta₂C ends, before relaxing and in one cell of its face, in TaC, Ta at 0.4 Å, TaC at 2.5 Å, Ta at 2.7 Å"], "other_endings": [], "bonding": "shortest distance across 2.97 Å (Ta–Te, the film's atom first); contacts within 1.17 times their covalent radii and 0.7 Å of both atoms' shortest: Ta–Te 7.0 per nm² at 2.97–3.60 Å, C–K 2.3 per nm² at 2.97–3.11 Å, Ta–K 11.6 per nm² at 3.07–4.29 Å", "structure": {"cell_A": [[5.75, 0.0, 0.0], [-2.875, 14.938, 0.0], [0.0, 0.0, 40.96]], "symbols": "K Te K K Te K K Te K K Te K K Te K K Te K K Te K K Te K K Te K K Te K K Te K K Te K Ta C Ta Ta C Ta Ta C Ta Ta C Ta Ta C Ta Ta C Ta Ta C Ta Ta C Ta Ta C Ta Ta C Ta Ta C Ta Ta C Ta Ta C Ta Ta C Ta Ta C Ta Ta C Ta Ta C Ta Ta C Ta Ta C Ta Ta C Ta Ta C Ta Ta C Ta Ta C Ta Ta C Ta Ta C Ta", "substrate_atoms": 36, "positions_from_the_learned_potential_A": [[-0.0, 3.32, 6.78], [0.0, 0.0, 7.89], [2.88, 1.67, 9.1], [0.0, 0.0, 11.43], [2.87, 1.66, 12.61], [0.0, 3.32, 13.78], [2.87, 1.66, 16.13], [0.0, 3.32, 17.3], [0.0, 0.0, 18.48], [-0.08, 3.36, 21.04], [0.15, 0.02, 22.22], [3.02, 1.76, 21.59], [2.87, 8.3, 6.78], [2.87, 4.98, 7.89], [0.01, 6.65, 9.1], [2.87, 4.98, 11.43], [0.0, 6.64, 12.61], [2.87, 8.3, 13.78], [0.0, 6.64, 16.13], [2.87, 8.3, 17.3], [2.87, 4.98, 18.48], [2.74, 8.27, 20.78], [2.62, 5.06, 21.71], [-0.24, 6.66, 21.91], [-0.0, 13.28, 6.78], [0.0, 9.96, 7.89], [2.88, 11.63, 9.1], [-0.0, 9.96, 11.43], [2.87, 11.62, 12.61], [0.0, 13.28, 13.78], [2.87, 11.62, 16.13], [0.0, 13.28, 17.3], [-0.0, 9.96, 18.48], [0.1, 13.3, 21.5], [-0.07, 9.9, 21.68], [2.81, 11.57, 21.46], [-0.0, 8.4, 34.11], [4.03, 7.19, 34.18], [2.87, 8.97, 33.88], [4.16, 7.12, 31.84], [2.96, 8.93, 31.75], [1.17, 7.75, 31.59], [3.16, 8.89, 29.54], [1.38, 7.73, 29.38], [0.18, 9.55, 29.21], [1.6, 7.72, 27.16], [0.38, 9.52, 26.98], [-1.39, 8.35, 26.9], [0.48, 9.49, 24.73], [-0.72, 11.31, 24.65], [2.77, 7.07, 24.6], [-0.58, 5.41, 34.11], [3.46, 4.21, 34.18], [2.3, 5.98, 33.88], [3.59, 4.13, 31.84], [2.38, 5.94, 31.75], [0.6, 4.76, 31.59], [2.59, 5.9, 29.54], [0.81, 4.74, 29.38], [-0.4, 6.56, 29.21], [1.03, 4.71, 27.17], [-0.19, 6.53, 27.04], [3.77, 5.35, 26.92], [-0.08, 6.49, 24.97], [-1.26, 8.25, 24.61], [2.2, 4.12, 24.49], [4.6, 2.42, 34.11], [2.88, 1.22, 34.18], [1.72, 2.99, 33.88], [3.01, 1.15, 31.84], [1.81, 2.96, 31.75], [0.02, 1.77, 31.59], [2.01, 2.91, 29.54], [0.23, 1.75, 29.38], [4.78, 3.58, 29.21], [0.45, 1.72, 27.16], [4.99, 3.54, 27.01], [3.2, 2.37, 26.88], [-0.65, 3.52, 24.9], [3.97, 5.3, 24.67], [1.61, 1.14, 24.6], [1.15, 14.37, 34.11], [-0.57, 13.17, 34.18], [1.15, 0.01, 33.88], [-0.44, 13.1, 31.84], [-1.64, 14.91, 31.75], [2.32, 13.72, 31.59], [-1.44, 14.87, 29.54], [2.53, 13.7, 29.38], [4.2, 0.59, 29.21], [2.75, 13.68, 27.16], [4.4, 0.55, 27.0], [-0.25, 14.33, 26.9], [4.5, 0.52, 24.84], [3.36, 2.33, 24.54], [-1.86, 13.09, 24.59], [0.57, 11.38, 34.11], [-1.14, 10.18, 34.18], [3.45, 11.96, 33.88], [-1.01, 10.11, 31.84], [-2.22, 11.92, 31.75], [1.75, 10.74, 31.59], [-2.01, 11.88, 29.54], [1.96, 10.72, 29.38], [0.75, 12.54, 29.21], [2.16, 10.69, 27.16], [0.95, 12.51, 27.01], [-0.82, 11.31, 26.91], [1.04, 12.47, 24.91], [-0.1, 14.25, 24.58], [3.35, 10.06, 24.65]], "relaxed_positions_A": [[-0.0, 3.32, 6.78], [0.0, 0.0, 7.89], [2.88, 1.67, 9.1], [0.0, 0.0, 11.43], [2.87, 1.66, 12.61], [0.0, 3.32, 13.78], [2.87, 1.66, 16.13], [0.0, 3.32, 17.3], [0.0, 0.0, 18.48], [0.0, 3.34, 21.18], [0.18, -0.04, 22.33], [3.07, 1.77, 21.69], [2.87, 8.3, 6.78], [2.87, 4.98, 7.89], [0.01, 6.65, 9.1], [2.87, 4.98, 11.43], [0.0, 6.64, 12.61], [2.87, 8.3, 13.78], [0.0, 6.64, 16.13], [2.87, 8.3, 17.3], [2.87, 4.98, 18.48], [2.74, 8.28, 20.85], [2.73, 5.05, 21.7], [-0.15, 6.68, 21.95], [-0.0, 13.28, 6.78], [0.0, 9.96, 7.89], [2.88, 11.63, 9.1], [0.0, 9.96, 11.43], [2.87, 11.62, 12.61], [0.0, 13.28, 13.78], [2.87, 11.62, 16.13], [0.0, 13.28, 17.3], [0.0, 9.96, 18.48], [0.13, 13.28, 21.69], [-0.1, 9.91, 21.67], [2.81, 11.55, 21.42], [-0.0, 8.42, 34.17], [4.03, 7.21, 34.25], [2.87, 8.99, 33.95], [4.16, 7.14, 31.9], [2.96, 8.95, 31.82], [1.17, 7.77, 31.66], [3.16, 8.91, 29.61], [1.38, 7.75, 29.45], [0.18, 9.57, 29.28], [1.59, 7.73, 27.24], [0.37, 9.52, 27.06], [-1.4, 8.35, 26.95], [0.48, 9.48, 24.8], [-0.71, 11.3, 24.67], [2.76, 7.07, 24.68], [-0.58, 5.43, 34.17], [3.46, 4.22, 34.25], [2.3, 6.0, 33.95], [3.59, 4.15, 31.9], [2.38, 5.96, 31.82], [0.6, 4.78, 31.66], [2.59, 5.92, 29.61], [0.81, 4.76, 29.45], [-0.4, 6.58, 29.28], [1.02, 4.71, 27.26], [-0.2, 6.53, 27.12], [3.75, 5.36, 26.97], [-0.06, 6.47, 25.02], [-1.24, 8.24, 24.62], [2.2, 4.15, 24.54], [4.6, 2.44, 34.17], [2.88, 1.24, 34.25], [1.72, 3.01, 33.95], [3.01, 1.17, 31.9], [1.81, 2.98, 31.82], [0.02, 1.79, 31.66], [2.01, 2.93, 29.61], [0.23, 1.77, 29.45], [4.78, 3.59, 29.28], [0.43, 1.71, 27.24], [4.97, 3.53, 27.09], [3.18, 2.39, 26.93], [-0.63, 3.5, 24.96], [3.99, 5.29, 24.71], [1.59, 1.18, 24.63], [1.15, 14.39, 34.17], [-0.57, 13.19, 34.25], [1.15, 0.02, 33.95], [-0.44, 13.12, 31.9], [-1.64, 14.93, 31.82], [2.32, 13.74, 31.66], [-1.44, 14.88, 29.61], [2.53, 13.72, 29.45], [4.2, 0.61, 29.28], [2.72, 13.67, 27.24], [4.38, 0.55, 27.07], [-0.28, 14.34, 26.94], [4.5, 0.52, 24.91], [3.36, 2.34, 24.59], [-1.89, 13.09, 24.65], [0.57, 11.4, 34.17], [-1.14, 10.2, 34.25], [3.45, 11.98, 33.95], [-1.01, 10.13, 31.9], [-2.22, 11.94, 31.82], [1.75, 10.76, 31.66], [-2.01, 11.9, 29.61], [1.96, 10.73, 29.45], [0.75, 12.56, 29.28], [2.13, 10.68, 27.25], [0.92, 12.51, 27.1], [-0.85, 11.32, 26.96], [1.04, 12.45, 24.98], [-0.11, 14.25, 24.63], [3.34, 10.06, 24.7]], "largest_force_eV_per_A": 0.03}, "notes_on_the_results": {"warnings": ["The joined cell has rearranged, moving an atom of K in K₂Te by 1.7 Å, and another search could end elsewhere."]}, "run_times": ["structure search with the learned potential PET-MAD and D3 (111 atoms): 134 s on 16 vCPUs (AMD EPYC).", "r²SCAN+rVV10 potentials and edges of a bulk crystal in our DFT code (3 atoms): 7 s on 16 vCPUs (AMD EPYC).", "HSE06 band edges of a bulk crystal in our DFT code (3 atoms): 6 s on 16 vCPUs (AMD EPYC).", "r²SCAN+rVV10 relaxation of a slab in our DFT code, 3 runs (36 to 111 atoms): 39 to 427 s each on 16 vCPUs (Intel Xeon).", "r²SCAN+rVV10 single point of a slab in our DFT code, 3 runs (36 to 111 atoms): 54 to 304 s each on 16 vCPUs (Intel Xeon)."]}